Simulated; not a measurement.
{"reaction": "ZrCl4 + SiH2Cl2 → Zr(SiHCl2)Cl3 + HCl", "what": "Silylation in the gas: the SiHCl2 of SiH2Cl2 takes the place of Cl on Zr, and that leaves with its H.", "about": "One reaction of two uncharged molecules in the gas. The first is a precursor for atomic layer or chemical vapour deposition, a fragment of one or the product of its earlier exchanges, and the other a co-reactant, etchant, by-product or radical that it may meet. Such reactions run where doses overlap, and are only analogues of those on a surface. The reaction was listed by rule, so the same pair may react faster in another way, and its molecules may never have been made. Each is taken as a monomer, though some, such as BH3 and many of Al's, dimerise. Formulas show which atoms are joined, and no multiple bonds.", "method": {"program": "PySCF 2.15.1, in Gaussian basis sets with density fitting. Elements beyond Kr have scalar-relativistic core potentials, and lighter ones no relativity.", "search": "The learned potential OrbMol-v2 searched each molecule's shapes, conformers and spins. It sought the path from random guesses with the bonds half made, and by drawing the free molecules together, and followed each saddle down on both sides. Isomers of one complex are taken to interconvert freely.", "structures": "The lowest few forms of each molecule and the lowest path's saddles were relaxed in ωB97X-D3(BJ), in def2-TZVP with def2-SVP on C and H. So were that path's intermediates, and the reactants' complex and the deepest one where the potential binds them by over 34 kJ/mol, in one whole spin. That functional also gave the harmonic vibrations (by finite differences), the dipoles, the Mayer bond orders and the Hirshfeld charges, whose free atoms are spherical, spin-restricted Hartree–Fock ones.", "energies": "Single points on those structures in def2-TZVPD, with no counterpoise correction. ωB97M-V is the main method, and each molecule has the spin that is lowest in it. Open shells are unrestricted, and so is a singlet saddle, pair's complex or molecule with a partly filled d shell, where ωB97X-D3(BJ) finds that lower. Those states were tested for stability only in that functional, from which the others start. The d⁰ molecules of Cr, Ru and Os were tested too, unless a doubt says otherwise, but are taken as open shells only where all four functionals prefer that by 8 kJ/mol or more, since exact exchange favours it. Other singlet molecules are restricted and untested. r²SCAN has no exact exchange, and usually puts barriers too low. Spin–orbit coupling is left out, but for the levels of free O, OH and halogen atoms, which are from separate first-order PBE0 runs in our DFT code.", "CCSD(T)": "On restricted Hartree–Fock orbitals with a frozen core, in def2-TZVPP, plus MP2's change on going to def2-QZVPP. It isn't extrapolated to a complete basis. Transition metals' outer s and p shells, and the d shells of Ga to Br and In to I, are correlated in these valence bases with no counterpoise correction, which overbinds their saddles and complexes (by up to 26 kJ/mol, or 39%, in a few tests in MP2).", "thermal_terms": "Ideal gases at 1 bar, of rigid rotors with unscaled harmonic vibrations, each in one conformer. The entropy of modes under about 100 cm⁻¹ is damped by Grimme's formula. All the methods share these terms.", "rates": "Transition-state theory from the free reactants over each saddle, with Eckart's tunnelling. That is in series with their meeting, as hard spheres 5 Å across, and with the products' parting, by detailed balance with such a meeting (or for a single product, with its falling apart at kT/h). They're forward rates, in the limit of high pressure, with any complex in a steady state. An error of 10 kJ/mol changes one eightfold at 300 °C. The shared entropies' error can be tenfold too, and isn't in the spread."}, "known_errors": ["Against measurements on small molecules, ωB97M-V missed three of our five marks. Its reaction enthalpies are off by 7 kJ/mol on average (8%) in 27 cases with no transition metal, which passed, and by 20 (24%) in 14 with one, which missed. Its 16 rates of abstraction are off threefold on average, which passed. Its 12 other rates are off twentyfold, and their changes between like cases by 106%, which missed. The worst are its only two of transition metals: Ti(NMe2)4 with NH3 is ten million times too slow, for no known reason, and Fe(CO)4 with H2, which changes spin, 20,000 times too fast. Its 20 activation energies are off by 7 kJ/mol (42%), which missed. In that order CCSD(T), which lacks that Ti case, is off by 6%, 16%, elevenfold, eightfold and 21%. Four more cases have no calculated rate. Nearly all the rates are of silanes and germanes, and none is of Mo, W, Ru, Rh or Ir, nor of an exchange between centres, a silylation, an addition to an oxo or a transfer of O.", "In 47 random cases with a rate, most of them small, a separate search from other random starts gave one over ten times higher in 1 (2%), by 300,000 times, and over ten times lower in 2.", "DFT refines only the potential's lowest saddle for a stage, unless that fails. "], "molecules": {"ZrCl4": {"spin": "singlet", "reacting_bonds": ["Zr–Cl 2.31 Å, order 1.12"], "charges_e": ["Zr +0.63"], "dipole_D": 0.01, "symmetry_number": 12}, "SiH2Cl2": {"spin": "singlet", "reacting_bonds": ["H–Si 1.47 Å, order 0.94"], "dipole_D": 1.23, "symmetry_number": 2}, "Zr(SiHCl2)Cl3": {"spin": "singlet", "reacting_bonds": ["Zr–Si 2.64 Å, order 0.79"], "charges_e": ["Zr +0.49"], "dipole_D": 2.03, "symmetry_number": 1}, "HCl": {"spin": "singlet", "reacting_bonds": ["H–Cl 1.28 Å, order 0.99"], "dipole_D": 1.26, "symmetry_number": 1}}, "reaction_enthalpy_at_298_K_kJ_mol": {"ωB97M-V": 188.4, "PW6B95-D3(BJ)": 182.1, "PBE0-D3(BJ)": 180.3, "r²SCAN-D4": 193.0, "CCSD(T)": 190.2, "range": "12.7 kJ/mol, 7% of their mean size", "signs": "agree"}, "of_which_zero_point_kJ_mol": -6.9, "reaction_entropy_at_298_K_J_mol_K": 1.5, "ωB97M-V_reaction_free_energy_at_1_bar_kJ_mol": {"100 °C": 188.4, "200 °C": 189.0, "300 °C": 189.5, "400 °C": 189.9}, "paths": [{"whole_spin": "singlet", "tries": 192, "path": "The lowest found. A lower one may exist.", "stages": [{"saddle_between": "the reactants' complex and the products' complex, by descents in DFT", "imaginary_mode_cm-1": "384i", "enthalpy_over_the_free_reactants_at_298_K_kJ_mol": {"ωB97M-V": 189.9, "PW6B95-D3(BJ)": 176.2, "PBE0-D3(BJ)": 170.1, "r²SCAN-D4": 178.5, "CCSD(T)": 191.5, "range": "21.4 kJ/mol, 12% of their mean size", "signs": "agree"}, "of_which_zero_point_kJ_mol": -4.5, "entropy_at_298_K_J_mol_K": -158.7, "parting": ["Zr–Cl 2.65 Å, order 0.49", "H–Si 2.04 Å, order 0.20"], "forming": ["Zr–Si 2.76 Å, order 0.58", "H–Cl 1.40 Å, order 0.63"], "other_bonds_between_the_two": ["Zr–Cl 2.75 Å, order 0.36"], "charge_on_the_first_reactants_atoms_e": -0.08, "structure_Å": "Zr 0.00 0.00 0.00; Cl 0.55 2.10 0.87; Cl -2.60 0.48 0.03; Cl 1.86 -1.39 0.20; Cl -0.12 0.10 -2.32; Cl -0.50 -0.79 2.59; Si -1.11 -2.25 1.15; H -0.26 -3.44 1.36; H -2.12 -0.84 0.07; Cl -3.01 -2.81 1.67"}], "lowest_complexes_found": [{"what": "the products' complex", "enthalpy_over_the_free_reactants_at_298_K_kJ_mol": {"ωB97M-V": 155.9, "PW6B95-D3(BJ)": 149.0, "PBE0-D3(BJ)": 148.2, "r²SCAN-D4": 162.0, "range": "13.8 kJ/mol, 9% of their mean size", "signs": "agree"}, "entropy_at_298_K_J_mol_K": -142.5, "parting": ["Zr–Cl 2.79 Å, order 0.35", "H–Si 2.84 Å, order 0.00"], "forming": ["Zr–Si 2.67 Å, order 0.76", "H–Cl 1.30 Å, order 0.88"], "other_bonds_between_the_two": ["Zr–Cl 2.73 Å, order 0.39"], "charge_on_the_first_reactants_atoms_e": -0.09}]}], "rates": {"°C": [100, 200, 300, 400], "log10_rate_constant_cm3_per_molecule_and_s": {"ωB97M-V": [-41.3, -35.6, -31.8, -29.1], "PW6B95-D3(BJ)": [-39.4, -34.1, -30.6, -28.1], "PBE0-D3(BJ)": [-38.6, -33.4, -30.0, -27.6], "r²SCAN-D4": [-39.8, -34.4, -30.8, -28.3], "CCSD(T)": [-41.6, -35.8, -32.0, -29.3], "range": [3.0, 2.4, 2.0, 1.7]}, "ωB97M-V_log10_chance_per_collision": [-31.7, -26.1, -22.3, -19.7], "ωB97M-V_limited_at_300_°C_by": "a saddle", "ωB97M-V_tunnelling_factor_at_the_highest_saddle": [1.1, 1.1, 1.0, 1.0]}, "notes_on_the_results": {"doubts": ["In the product an atom bridges the metal and a Si (Si–Cl 2.18 Å, order 0.86), which its formula doesn't show."]}, "run_times": ["search over shapes, conformers and spins, with the learned potential OrbMol-v2, 4 runs (2 to 8 atoms): 10 to 29 s each on 4 vCPUs (AMD EPYC, Intel Xeon).", "ωB97X-D3(BJ) relaxations and vibrations, and single points in four functionals, in PySCF, 2 runs (5 to 8 atoms): 164 to 610 s each on 8 vCPUs (AMD EPYC).", "ωB97X-D3(BJ) relaxations and vibrations, and single points in four functionals, in PySCF, 2 runs (2 to 5 atoms): 8 to 66 s each on 4 vCPUs (AMD EPYC).", "search for a reaction's path, with the learned potential OrbMol-v2, 2 runs (10 atoms): 202 to 419 s each on 16 vCPUs (AMD EPYC).", "ωB97X-D3(BJ) saddle search and vibrations, and single points in four functionals, in PySCF (10 atoms): 2,950 s on 16 vCPUs (Intel Xeon).", "ωB97X-D3(BJ) relaxation of a complex, its vibrations, and single points in four functionals, in PySCF (10 atoms): 830 s on 16 vCPUs (AMD EPYC).", "CCSD(T) in a triple-zeta basis, and MP2 in that and a quadruple-zeta one, in PySCF, 2 runs (8 to 10 atoms): 1,813 to 2,354 s each on 16 vCPUs (AMD EPYC).", "CCSD(T) in a triple-zeta basis, and MP2 in that and a quadruple-zeta one, in PySCF (5 atoms): 273 s on 8 vCPUs (AMD EPYC).", "CCSD(T) in a triple-zeta basis, and MP2 in that and a quadruple-zeta one, in PySCF, 2 runs (2 to 5 atoms): 4 to 63 s each on 4 vCPUs (AMD EPYC)."]}